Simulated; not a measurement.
{"material": "P4/mmm TiAl(110) on I-42d CdSnAs₂(100)", "family": "metals on semiconductors and insulators", "design": {"substrate": "CdSnAs2", "film": "TiAl", "fit": 1}, "method": "One abrupt interface between two stoichiometric slabs in vacuum, at 0 K, with the film strained to the substrate. Indices are on the axes of each space group's standard setting. Each crystal was relaxed beforehand in r²SCAN+rVV10 in VASP. The learned potential PET-MAD ranked its faces and endings, and with D3 chose the arrangement, and but for magnetic metals and some other magnets set the film's thinning and inner displacements and each slab's far face, which DFT holds as they are. r²SCAN+rVV10 in our DFT code (PAW, 480 eV, dipole correction) relaxed up to 6 Å on each side of the interface, and the same atoms of each slab alone, for up to three pairs of endings. The values are those of the pair with the highest work of separation less the cost of its two cuts, which is the potential's less what the bare slabs gain in DFT. Band edges are those of the unstrained bulk crystals in HSE06, plus any spin–orbit shift from r²SCAN in VASP, lined up by the atoms' potentials in each slab's middle, and followed to the interface along any field there.", "check_against_measurements": {"summary": "The barriers were compared with published measurements on 249 pairs, whatever face was measured and with a pair's two barriers related by its measured gap, and were 0.45 eV off for electrons and 0.53 for holes (root mean square), with the largest misses on wide gaps. Their differences between two substrates under one metal beat predicting none, though for electrons only narrowly without the gaps of over 5 eV, but those between two metals on one substrate didn't: they were 0.44 eV off against 0.38, though 70% of those measured at 0.2 eV or more had the right sign. The works were compared with those of 62 pairs, mostly from liquid drops on ceramics or glass and then raised by 28% (the median by which the solid metals' calculated surface energies exceed their liquids' measured surface tensions), and were 0.76 J/m² too high on average, most of all on nitrides, SiC and diamond, and their differences were worse than predicting none (1.04 against 0.54 J/m²). The dipole is unchecked. Where two metals' barriers were calculated to differ by 0.65 eV or more, the measured difference was typically a third of that, so a ranking of metals is the calculation's, and may not hold in real contacts. The 25 electron barriers that were calculated at 0.6 eV or less, with 1.5 eV or more for holes, were 0.5 eV too low on average. About a fifth of the library was added after this comparison: most of its magnets, ordered alloys and semimetals, every crystal of over 24 atoms, and those with Pr, Nd or a noble gas. Eleven electron barriers with those metals, seven of them Cr's, were then 0.77 eV off, or 0.43 without Cr on BN, which was 2.2 eV too low. Three more were stopped unfinished.", "properties": {"electron barrier": {"bar": "missed, with an error in a change of substrate of 0.63 eV, against a bar of 0.40 and 1.31 for predicting no change", "least_change_taken_as_resolved": "0.65 eV"}, "hole barrier": {"bar": "missed, with an error in a change of substrate of 0.80 eV, against a bar of 0.40 and 1.71 for predicting no change", "least_change_taken_as_resolved": "0.8 eV"}}, "failed": {"a barrier's change between two metals on one substrate": "an error of 0.44 eV, against a bar of 0.40 and 0.38 for predicting no change", "work of separation": "an error in a change of 1.04 J/m², against a bar of 0.45 and 0.54 for predicting no change"}}, "warnings": ["Nothing tests how far the two crystals would react in time, or whether this interface could be grown. Other faces, endings or oxygen contents can give very different values."], "caution": "Some of these results are doubtful; see the notes after them.", "substrate": {"formula": "CdSnAs2", "space_group": "I-42d", "lattice_lengths_A": [6.121, 6.121, 11.989], "face": "(100)", "cells_in_the_ending": 1, "outer_planes_before_relaxing": "As₂, Cd₂Sn₂ at 1.5 Å (the cut goes through a plane of As₄, and leaves it partly filled, with As₂)", "on_the_relaxed_bare_face": "each element's outermost atom lies at a depth of 0.0 Å for As, 1.6 Å for Sn and 1.8 Å for Cd", "hse06_gap_eV": 0.19, "r2scan_rvv10_gap_without_spin_orbit_coupling_eV": 0.05, "spin_orbit_coupling_included": true, "bare_ionisation_energy_eV": 4.97, "bare_electron_affinity_eV": 4.78}, "film": {"formula": "TiAl", "space_group": "P4/mmm", "lattice_lengths_A": [2.806, 2.806, 4.061], "face": "(110)", "cells_in_the_ending": 1, "outer_planes_before_relaxing": "TiAl, TiAl at 2.0 Å", "on_the_relaxed_bare_face": "each element's outermost atom lies at a depth of 0.0 Å for Al and 0.0 Å for Ti", "note": "The lattice lengths are the unstrained crystal's, and the bare levels the strained film's.", "bare_work_function_eV": 4.15}, "fit": "9 cells of TiAl(110) on 2 of CdSnAs₂(100), with [1-10] along [001], in 146.8 Å² and 236 atoms; the film is strained by +0.7% and +0.5% in the plane and −0.6% along its normal", "values": {"electron_barrier_eV": -0.32, "hole_barrier_eV": 0.51, "work_of_separation_J_per_m2": 1.71, "shortest_distance_across_A": 2.46, "interface_dipole_eV": -0.31}, "standard_errors": {"electron_barrier_eV": 0.32, "hole_barrier_eV": 0.32, "interface_dipole_eV": 0.32}, "definitions": {"electron_barrier_eV": "The substrate's conduction edge less the Fermi level.", "hole_barrier_eV": "The Fermi level less the substrate's valence edge.", "work_of_separation_J_per_m2": "The energy to part the interface into two relaxed slabs, with the film still strained.", "shortest_distance_across_A": "The shortest distance between an atom of the substrate and one of the film.", "interface_dipole_eV": "How far joining raises the film's levels against the substrate's, from where a common vacuum level puts them.", "standard_errors": "Rough allowances for tied endings, a field in a slab, charge in r²SCAN's bands or a semimetal's gap on the k-mesh. They aren't statistical, and leave out the method's own error."}, "search": ["the learned potential PET-MAD, with D3's dispersion, relaxed 32 placings, and has a work of separation of 1.87 J/m² for this one", "CdSnAs₂ ends, before relaxing and in one cell of its face, in As₂, Cd₂Sn₂ at 1.5 Å (the cut goes through a plane of As₄, and leaves it partly filled, with As₂)", "TiAl ends, before relaxing and in one cell of its face, in TiAl, TiAl at 2.0 Å", "TiAl's (110) is (100) on the fcc-like axes that are often used for it"], "other_endings": [], "bonding": "shortest distance across 2.46 Å (Ti–As, the film's atom first); contacts within 1.17 times their covalent radii and 0.7 Å of both atoms' shortest: Ti–As 6.1 per nm² at 2.46–3.02 Å, Al–As 4.8 per nm² at 2.48–2.75 Å, Ti–Sn 2.7 per nm² at 2.71–3.05 Å, Al–Cd 2.7 per nm² at 2.79–3.00 Å, Al–Sn 1.4 per nm² at 2.82–2.96 Å, Ti–Cd 3.4 per nm² at 2.88–3.15 Å", "structure": {"cell_A": [[0.0, 11.989, 0.0], [-12.242, 0.0, 0.0], [0.0, 0.0, 50.4]], "symbols": "As As Cd Cd Sn Sn As As As As Cd Cd Sn Sn As As As As Cd Cd Sn Sn As As As As Cd Cd Sn Sn As As As As Cd Cd Sn Sn As As As As Cd Cd Sn Sn As As As As Cd Cd Sn Sn As As As As Cd Cd Sn Sn As As As As Cd Cd Sn Sn As As As As Cd Cd Sn Sn As As As As Cd Cd Sn Sn As As As As Cd Cd Sn Sn As As As As Cd Cd Sn Sn As As As As Cd Cd Sn Sn As As As As Cd Cd Sn Sn As As As As Cd Cd Sn Sn As As Ti Al Ti Al Ti Al Ti Al Ti Al Ti Al Ti Al Ti Al Ti Al Ti Al Ti Al Ti Al Ti Al Ti Al Ti Al Ti Al Ti Al Ti Al Ti Al Ti Al Ti Al Ti Al Ti Al Ti Al Ti Al Ti Al Ti Al Ti Al Ti Al Ti Al Ti Al Ti Al Ti Al Ti Al Ti Al Ti Al Ti Al Ti Al Ti Al Ti Al Ti Al Ti Al Ti Al Ti Al Ti Al Ti Al Ti Al Ti Al Ti Al Ti Al Ti Al Ti Al Ti Al Ti Al", "substrate_atoms": 128, "positions_from_the_learned_potential_A": [[-1.07, 0.55, 7.58], [-5.41, 10.83, 7.7], [-0.43, 2.39, 9.35], [-2.47, 6.8, 9.57], [-0.51, 8.91, 9.21], [-3.15, 11.75, 9.17], [-1.66, 10.51, 10.93], [-4.74, 7.63, 10.59], [-4.45, 1.54, 10.63], [-1.51, 4.51, 10.58], [-3.17, 8.92, 12.29], [-12.17, 0.07, 12.19], [-3.04, 3.05, 12.19], [-12.19, 5.99, 12.16], [-4.59, 4.5, 13.7], [-1.56, 1.5, 13.73], [-1.5, 7.49, 13.73], [-4.59, 10.49, 13.76], [0.0, 3.0, 15.26], [-3.06, 5.99, 15.26], [0.0, 8.99, 15.26], [-3.06, 0.0, 15.26], [-1.53, 10.49, 16.76], [-4.62, 7.49, 16.79], [-4.56, 1.5, 16.79], [-1.53, 4.5, 16.82], [-3.06, 8.99, 18.32], [0.0, 0.0, 18.32], [-3.06, 3.0, 18.32], [0.0, 5.99, 18.32], [-4.59, 4.5, 19.83], [-1.56, 1.5, 19.85], [-1.5, 7.49, 19.85], [-4.59, 10.49, 19.88], [0.0, 3.0, 21.38], [-3.06, 5.99, 21.38], [0.0, 8.99, 21.38], [-3.06, 0.0, 21.38], [-1.53, 10.49, 22.89], [-4.62, 7.49, 22.91], [-4.56, 1.5, 22.91], [-1.53, 4.5, 22.94], [-3.06, 8.99, 24.44], [0.0, 0.0, 24.44], [-3.06, 3.0, 24.44], [0.0, 5.99, 24.44], [-4.59, 4.5, 25.95], [-1.56, 1.5, 25.97], [-1.5, 7.49, 25.97], [-4.59, 10.49, 26.0], [-12.24, 2.94, 27.5], [-3.16, 6.08, 27.5], [-12.22, 8.99, 27.39], [-3.06, 11.93, 27.54], [-1.46, 10.38, 29.01], [-4.66, 7.5, 29.14], [-4.35, 1.46, 29.32], [-1.82, 4.39, 29.1], [-2.94, 8.98, 30.67], [-6.49, 0.45, 30.66], [-2.29, 1.34, 30.99], [-5.94, 5.66, 30.68], [-2.48, 4.92, 31.5], [-0.39, 7.37, 31.76], [-7.19, 0.55, 7.58], [-11.53, 10.83, 7.7], [-6.56, 2.39, 9.35], [-8.59, 6.8, 9.57], [-6.63, 8.91, 9.21], [-9.27, 11.75, 9.17], [-7.78, 10.51, 10.93], [-10.86, 7.63, 10.59], [-10.57, 1.54, 10.63], [-7.63, 4.51, 10.58], [-9.29, 8.92, 12.29], [-6.05, 0.07, 12.19], [-9.16, 3.05, 12.19], [-6.07, 5.99, 12.16], [-10.71, 4.5, 13.7], [-7.68, 1.5, 13.73], [-7.62, 7.49, 13.73], [-10.71, 10.49, 13.76], [-6.12, 3.0, 15.26], [-9.18, 5.99, 15.26], [-6.12, 8.99, 15.26], [-9.18, 0.0, 15.26], [-7.65, 10.49, 16.76], [-10.74, 7.49, 16.79], [-10.68, 1.5, 16.79], [-7.65, 4.5, 16.82], [-9.18, 8.99, 18.32], [-6.12, 0.0, 18.32], [-9.18, 3.0, 18.32], [-6.12, 5.99, 18.32], [-10.71, 4.5, 19.83], [-7.68, 1.5, 19.85], [-7.62, 7.49, 19.85], [-10.71, 10.49, 19.88], [-6.12, 3.0, 21.38], [-9.18, 5.99, 21.38], [-6.12, 8.99, 21.38], [-9.18, 0.0, 21.38], [-7.65, 10.49, 22.89], [-10.74, 7.49, 22.91], [-10.68, 1.5, 22.91], [-7.65, 4.5, 22.94], [-9.18, 8.99, 24.44], [-6.12, 0.0, 24.44], [-9.18, 3.0, 24.44], [-6.12, 5.99, 24.44], [-10.71, 4.5, 25.95], [-7.68, 1.5, 25.97], [-7.62, 7.49, 25.97], [-10.71, 10.49, 26.0], [-6.03, 2.96, 27.53], [-8.96, 5.81, 27.42], [-6.16, 9.03, 27.6], [-9.2, 0.01, 27.49], [-7.79, 10.55, 29.17], [-10.4, 7.71, 28.7], [-10.7, 1.48, 29.03], [-7.58, 4.36, 29.13], [-9.96, 9.39, 30.7], [-11.99, 11.73, 30.54], [-8.86, 2.57, 30.62], [-12.04, 5.94, 29.56], [-10.45, 4.89, 31.4], [-6.5, 9.2, 31.55], [-8.52, 11.17, 42.82], [-6.48, 1.19, 42.82], [-8.52, 9.18, 40.86], [-6.48, 11.18, 40.9], [-8.52, 11.18, 38.91], [-6.48, 9.18, 38.91], [-8.54, 9.17, 36.97], [-6.48, 11.18, 36.99], [-8.5, 11.21, 35.06], [-6.48, 9.17, 35.08], [-8.46, 9.24, 33.12], [-6.47, 11.21, 33.17], [-4.44, 11.17, 42.82], [-2.4, 1.19, 42.82], [-4.44, 9.18, 40.86], [-2.4, 11.18, 40.9], [-4.44, 11.18, 38.91], [-2.4, 9.18, 38.91], [-4.42, 9.17, 36.98], [-2.4, 11.17, 36.97], [-4.45, 11.19, 35.06], [-2.39, 9.2, 34.96], [-4.5, 9.21, 33.09], [-2.52, 11.2, 33.04], [-0.36, 11.17, 42.82], [-10.56, 1.19, 42.82], [-0.36, 9.18, 40.86], [-10.56, 11.18, 40.9], [-0.36, 11.18, 38.91], [-10.56, 9.18, 38.91], [-0.35, 9.17, 36.93], [-10.56, 11.17, 36.97], [-0.37, 11.21, 35.02], [-10.57, 9.22, 34.95], [-0.33, 9.52, 32.94], [-10.47, 11.29, 33.03], [-8.52, 3.18, 42.82], [-6.48, 5.18, 42.82], [-8.52, 1.19, 40.86], [-6.48, 3.18, 40.9], [-8.52, 3.18, 38.91], [-6.48, 1.19, 38.91], [-8.52, 1.2, 36.99], [-6.48, 3.2, 36.97], [-8.51, 3.2, 35.02], [-6.47, 1.21, 35.04], [-8.41, 1.21, 33.02], [-6.45, 3.14, 33.07], [-4.44, 3.18, 42.82], [-2.4, 5.18, 42.82], [-4.44, 1.19, 40.86], [-2.4, 3.18, 40.9], [-4.44, 3.18, 38.91], [-2.4, 1.19, 38.91], [-4.44, 1.19, 37.0], [-2.39, 3.19, 36.96], [-4.44, 3.17, 35.04], [-2.42, 1.15, 35.03], [-4.49, 1.16, 33.0], [-2.45, 3.09, 33.18], [-0.36, 3.18, 42.82], [-10.56, 5.18, 42.82], [-0.36, 1.19, 40.86], [-10.56, 3.18, 40.9], [-0.36, 3.18, 38.91], [-10.56, 1.19, 38.91], [-0.36, 1.18, 36.99], [-10.56, 3.19, 36.95], [-0.36, 3.14, 35.02], [-10.54, 1.17, 35.02], [-0.42, 1.13, 33.04], [-10.55, 3.03, 33.12], [-8.52, 7.18, 42.82], [-6.48, 9.18, 42.82], [-8.52, 5.18, 40.86], [-6.48, 7.18, 40.9], [-8.52, 7.18, 38.91], [-6.48, 5.18, 38.91], [-8.53, 5.19, 36.97], [-6.48, 7.17, 36.96], [-8.53, 7.15, 35.0], [-6.48, 5.16, 35.0], [-8.42, 5.13, 32.94], [-6.49, 7.17, 33.12], [-4.44, 7.18, 42.82], [-2.4, 9.18, 42.82], [-4.44, 5.18, 40.86], [-2.4, 7.18, 40.9], [-4.44, 7.18, 38.91], [-2.4, 5.18, 38.91], [-4.42, 5.19, 36.97], [-2.37, 7.18, 36.92], [-4.43, 7.17, 35.02], [-2.4, 5.18, 34.97], [-4.52, 5.09, 32.97], [-2.58, 7.2, 33.02], [-0.36, 7.18, 42.82], [-10.56, 9.18, 42.82], [-0.36, 5.18, 40.86], [-10.56, 7.18, 40.9], [-0.36, 7.18, 38.91], [-10.56, 5.18, 38.91], [-0.35, 5.2, 36.93], [-10.58, 7.18, 36.92], [-0.35, 7.22, 34.83], [-10.55, 5.17, 34.94], [-0.35, 5.03, 32.98], [-10.38, 7.23, 32.99]], "relaxed_positions_A": [[-1.07, 0.55, 7.58], [-5.41, 10.83, 7.7], [-0.43, 2.39, 9.35], [-2.47, 6.8, 9.57], [-0.51, 8.91, 9.21], [-3.15, 11.75, 9.17], [-1.66, 10.51, 10.93], [-4.74, 7.63, 10.59], [-4.45, 1.54, 10.63], [-1.51, 4.51, 10.58], [-3.17, 8.92, 12.29], [-12.17, 0.07, 12.19], [-3.04, 3.05, 12.19], [-12.19, 5.99, 12.16], [-4.59, 4.5, 13.7], [-1.56, 1.5, 13.73], [-1.5, 7.49, 13.73], [-4.59, 10.49, 13.76], [0.0, 3.0, 15.26], [-3.06, 5.99, 15.26], [0.0, 8.99, 15.26], [-3.06, 0.0, 15.26], [-1.53, 10.49, 16.76], [-4.62, 7.49, 16.79], [-4.56, 1.5, 16.79], [-1.53, 4.5, 16.82], [-3.06, 8.99, 18.32], [0.0, 0.0, 18.32], [-3.06, 3.0, 18.32], [0.0, 5.99, 18.32], [-4.59, 4.5, 19.83], [-1.56, 1.5, 19.85], [-1.5, 7.49, 19.85], [-4.59, 10.49, 19.88], [0.0, 3.0, 21.38], [-3.06, 5.99, 21.38], [0.0, 8.99, 21.38], [-3.06, 0.0, 21.38], [-1.53, 10.49, 22.89], [-4.62, 7.49, 22.91], [-4.56, 1.5, 22.91], [-1.53, 4.5, 22.94], [-3.06, 8.99, 24.44], [0.0, 0.0, 24.44], [-3.06, 3.0, 24.44], [0.0, 5.99, 24.44], [-4.59, 4.5, 25.95], [-1.56, 1.5, 25.97], [-1.5, 7.49, 25.97], [-4.59, 10.49, 26.0], [-12.25, 2.96, 27.5], [-3.2, 6.14, 27.51], [-12.22, 8.99, 27.4], [-3.07, 11.94, 27.55], [-1.45, 10.4, 29.0], [-4.69, 7.53, 29.16], [-4.33, 1.46, 29.36], [-1.83, 4.43, 29.08], [-2.95, 9.02, 30.7], [-6.48, 0.4, 30.66], [-2.22, 1.39, 30.96], [-5.93, 5.6, 30.68], [-2.48, 4.88, 31.49], [-0.4, 7.33, 31.84], [-7.19, 0.55, 7.58], [-11.53, 10.83, 7.7], [-6.56, 2.39, 9.35], [-8.59, 6.8, 9.57], [-6.63, 8.91, 9.21], [-9.27, 11.75, 9.17], [-7.78, 10.51, 10.93], [-10.86, 7.63, 10.59], [-10.57, 1.54, 10.63], [-7.63, 4.51, 10.58], [-9.29, 8.92, 12.29], [-6.05, 0.07, 12.19], [-9.16, 3.05, 12.19], [-6.07, 5.99, 12.16], [-10.71, 4.5, 13.7], [-7.68, 1.5, 13.73], [-7.62, 7.49, 13.73], [-10.71, 10.49, 13.76], [-6.12, 3.0, 15.26], [-9.18, 5.99, 15.26], [-6.12, 8.99, 15.26], [-9.18, 0.0, 15.26], [-7.65, 10.49, 16.76], [-10.74, 7.49, 16.79], [-10.68, 1.5, 16.79], [-7.65, 4.5, 16.82], [-9.18, 8.99, 18.32], [-6.12, 0.0, 18.32], [-9.18, 3.0, 18.32], [-6.12, 5.99, 18.32], [-10.71, 4.5, 19.83], [-7.68, 1.5, 19.85], [-7.62, 7.49, 19.85], [-10.71, 10.49, 19.88], [-6.12, 3.0, 21.38], [-9.18, 5.99, 21.38], [-6.12, 8.99, 21.38], [-9.18, 0.0, 21.38], [-7.65, 10.49, 22.89], [-10.74, 7.49, 22.91], [-10.68, 1.5, 22.91], [-7.65, 4.5, 22.94], [-9.18, 8.99, 24.44], [-6.12, 0.0, 24.44], [-9.18, 3.0, 24.44], [-6.12, 5.99, 24.44], [-10.71, 4.5, 25.95], [-7.68, 1.5, 25.97], [-7.62, 7.49, 25.97], [-10.71, 10.49, 26.0], [-6.03, 2.95, 27.54], [-8.96, 5.81, 27.43], [-6.17, 9.05, 27.59], [-9.22, 0.04, 27.47], [-7.82, 10.56, 29.12], [-10.37, 7.73, 28.71], [-10.72, 1.48, 29.03], [-7.61, 4.34, 29.13], [-9.99, 9.43, 30.74], [-11.96, 11.69, 30.59], [-8.85, 2.51, 30.62], [-12.06, 6.0, 29.57], [-10.48, 4.86, 31.39], [-6.54, 9.16, 31.54], [-8.52, 11.16, 42.88], [-6.48, 1.17, 42.88], [-8.52, 9.16, 40.92], [-6.48, 11.16, 40.96], [-8.52, 11.16, 38.97], [-6.48, 9.16, 38.97], [-8.54, 9.15, 37.02], [-6.48, 11.16, 37.03], [-8.49, 11.2, 35.1], [-6.48, 9.14, 35.11], [-8.45, 9.18, 33.17], [-6.49, 11.17, 33.18], [-4.44, 11.16, 42.88], [-2.4, 1.17, 42.88], [-4.44, 9.16, 40.92], [-2.4, 11.16, 40.96], [-4.44, 11.16, 38.97], [-2.4, 9.16, 38.97], [-4.43, 9.15, 37.03], [-2.4, 11.15, 37.01], [-4.47, 11.17, 35.08], [-2.4, 9.18, 34.97], [-4.55, 9.19, 33.09], [-2.53, 11.17, 33.05], [-0.36, 11.16, 42.88], [-10.57, 1.17, 42.88], [-0.36, 9.16, 40.92], [-10.56, 11.16, 40.96], [-0.36, 11.16, 38.97], [-10.56, 9.16, 38.97], [-0.35, 9.14, 36.99], [-10.56, 11.16, 37.01], [-0.37, 11.18, 35.04], [-10.56, 9.2, 34.98], [-0.28, 9.53, 32.94], [-10.44, 11.29, 33.05], [-8.52, 3.16, 42.88], [-6.48, 5.16, 42.88], [-8.52, 1.17, 40.92], [-6.48, 3.17, 40.96], [-8.52, 3.17, 38.97], [-6.48, 1.17, 38.97], [-8.52, 1.18, 37.04], [-6.48, 3.18, 37.02], [-8.49, 3.19, 35.04], [-6.46, 1.21, 35.05], [-8.39, 1.22, 33.04], [-6.45, 3.15, 33.08], [-4.44, 3.16, 42.88], [-2.4, 5.16, 42.88], [-4.44, 1.17, 40.92], [-2.4, 3.17, 40.96], [-4.44, 3.17, 38.97], [-2.4, 1.17, 38.97], [-4.44, 1.17, 37.05], [-2.4, 3.17, 36.99], [-4.46, 3.17, 35.07], [-2.44, 1.13, 35.05], [-4.49, 1.14, 32.98], [-2.45, 3.09, 33.2], [-0.36, 3.16, 42.88], [-10.57, 5.16, 42.88], [-0.36, 1.17, 40.92], [-10.56, 3.17, 40.96], [-0.36, 3.17, 38.97], [-10.56, 1.17, 38.97], [-0.36, 1.16, 37.03], [-10.56, 3.18, 36.99], [-0.35, 3.13, 35.05], [-10.54, 1.15, 35.04], [-0.44, 1.1, 33.06], [-10.55, 3.0, 33.13], [-8.52, 7.16, 42.88], [-6.48, 9.16, 42.88], [-8.52, 5.16, 40.92], [-6.48, 7.16, 40.96], [-8.52, 7.16, 38.97], [-6.48, 5.17, 38.97], [-8.54, 5.17, 37.03], [-6.48, 7.15, 37.0], [-8.54, 7.1, 35.02], [-6.48, 5.14, 35.02], [-8.41, 5.1, 32.9], [-6.49, 7.15, 33.13], [-4.44, 7.16, 42.88], [-2.4, 9.16, 42.88], [-4.44, 5.16, 40.92], [-2.4, 7.16, 40.96], [-4.44, 7.16, 38.97], [-2.4, 5.17, 38.97], [-4.41, 5.18, 37.02], [-2.38, 7.17, 36.96], [-4.43, 7.15, 35.04], [-2.4, 5.17, 34.99], [-4.54, 5.09, 32.95], [-2.59, 7.16, 33.02], [-0.36, 7.16, 42.88], [-10.57, 9.16, 42.88], [-0.36, 5.16, 40.92], [-10.56, 7.16, 40.96], [-0.36, 7.16, 38.97], [-10.56, 5.17, 38.97], [-0.36, 5.19, 36.99], [-10.58, 7.16, 36.96], [-0.35, 7.2, 34.86], [-10.56, 5.15, 34.98], [-0.34, 4.97, 33.01], [-10.4, 7.17, 33.02]], "largest_force_eV_per_A": 0.056}, "notes_on_the_results": {"known_limit": "Against measurements of liquid metals on crystals with a gap, this method's works of separation did worse than predicting no change. They are those of ideal, clean faces, and can be many times the measured ones, above all on diamond, SiC and nitrides. Our DFT code often warns that a k-mesh, which is shifted off Γ, lacks the crystal's symmetry. For 107 bulk crystals with that warning, the HSE06 gaps were within 0.1 eV of VASP's. Its effect on the slabs is untested. ", "warnings": ["CdSnAs₂'s bare levels, and so the dipole, are those of its partly filled plane, and may be far from a real surface's. So may the line-up, where the crystals hardly bond.", "r²SCAN inverts CdSnAs₂'s bands, at least with spin–orbit coupling, so its shifts are those of its p and s levels at Γ, which were told apart once beforehand. Its edges are less sure for that.", "The Fermi level has reached r²SCAN's own conduction band, whose carriers hold it back, so the barriers are less sure. The edges are read just behind the relaxed atoms.", "A negative barrier's size isn't reliable, since the edges were corrected after the charge had settled, and the k-mesh misses the band's extremum. It means that there is little or no barrier, and that the other is about the gap.", "The joined cell has rearranged, moving an atom of As in CdSnAs₂ by 2.2 Å, and another search could end elsewhere.", "The crystals have begun to react or mix, and the values include that. These atoms have lost at least half of their shortest bonds to their own crystal, and are bonded to the other: 2 Sn of CdSnAs₂ (from As to Ti), 1 As of CdSnAs₂ (from Sn to Al) and 1 As of CdSnAs₂ (from Sn to Ti)."]}, "run_times": ["structure search with the learned potential PET-MAD and D3 (236 atoms): 750 s on 16 vCPUs (AMD EPYC).", "r²SCAN+rVV10 potentials and edges of a bulk crystal in our DFT code (8 atoms): 7 s on 16 vCPUs (AMD EPYC).", "HSE06 band edges of a bulk crystal in our DFT code (8 atoms): 13 s on 16 vCPUs (AMD EPYC).", "r²SCAN+rVV10 relaxation of a slab in our DFT code, 3 runs (108 to 236 atoms): 97 to 1,007 s each on 16 vCPUs (AMD EPYC).", "r²SCAN+rVV10 single point of a slab in our DFT code (236 atoms): 503 s on 60 vCPUs (Intel Xeon).", "r²SCAN+rVV10 single point of a slab in our DFT code, 2 runs (108 to 128 atoms): 82 to 207 s each on 16 vCPUs (AMD EPYC)."]}